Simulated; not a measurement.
{"material": "amorphous Al₆₁Ta₂₈Si₁₁ oxide", "family": "silicate, aluminate and oxynitride glasses", "design": {"Al": 61, "Mg": 0, "Sr": 0, "La": 0, "Y": 0, "Sc": 0, "Ta": 28, "Ti": 0, "nitrogen": 0}, "nominal_atomic_percent": {"Al": 21.52, "Ta": 9.88, "Si": 3.88, "O": 64.73}, "method": "One small cell of this glass, which a learned potential quenched from the melt. r²SCAN in the DFT code relaxed the atoms without spin, in a cell whose volume the potential had set, and HSE06 was run on the result. A gap lies between a cell's highest filled and lowest empty levels at Γ, so tail and defect states count. The formation energy is from the elements' crystals and O₂ and N₂ molecules, with no correction. The quench is many orders of magnitude faster than any real melt's, and the glass has no hydrogen or pores, so a deposited film may be denser or lighter. This composition may crystallise or unmix when it is really melted.", "check_against_measurements": "None of these values has been checked against measurements.", "atoms_in_the_cell": {"Al": 18, "O": 53, "Si": 3, "Ta": 8}, "shows_crystalline_order": false, "formation_energy_ev_per_atom": -3.04, "r2scan_gap_ev": 3.216, "hse06_gap_ev": 4.375, "relaxation": {"converged": true, "steps": 6, "energy_change_ev": -0.194, "largest_force_left_ev_per_angstrom": 0.047}, "structure_from_the_learned_potential": {"cubic_cell_side_angstrom": 10.268, "positions_angstrom": {"Al": [[1.273, 2.595, 3.082], [7.076, 0.67, 1.803], [3.211, 3.074, 10.018], [1.748, 0.792, 5.488], [5.284, 6.925, 8.355], [10.046, 0.344, 3.24], [7.281, 8.535, 6.767], [5.866, 9.897, 9.049], [10.007, 8.313, 4.611], [6.398, 6.323, 0.99], [1.556, 4.373, 8.295], [3.812, 4.216, 7.001], [7.113, 9.94, 4.475], [8.481, 2.369, 4.347], [7.65, 5.513, 7.425], [4.269, 9.036, 5.389], [9.425, 7.397, 1.929], [9.862, 2.252, 7.358]], "O": [[6.815, 3.976, 7.58], [2.013, 4.44, 10.21], [1.08, 1.026, 2.124], [8.242, 0.774, 3.516], [7.914, 3.888, 3.732], [2.384, 2.176, 4.384], [4.331, 0.684, 2.994], [1.189, 4.113, 2.353], [0.006, 3.71, 8.145], [10.133, 2.154, 3.931], [6.148, 6.103, 9.613], [8.852, 5.872, 8.628], [6.263, 1.402, 5.009], [0.966, 1.401, 6.827], [9.542, 6.712, 3.691], [8.976, 1.244, 8.483], [9.775, 8.905, 2.808], [6.688, 6.974, 7.207], [0.782, 7.355, 5.679], [4.126, 8.325, 3.72], [5.863, 1.175, 8.127], [1.456, 6.276, 8.331], [0.721, 10.038, 10.077], [2.652, 1.542, 0.171], [4.493, 3.377, 3.251], [3.139, 3.35, 8.331], [5.197, 7.503, 1.637], [4.857, 8.565, 8.711], [0.713, 9.918, 4.643], [3.325, 8.146, 6.491], [3.525, 0.368, 5.537], [0.5, 6.369, 0.948], [5.981, 9.226, 5.724], [3.292, 6.021, 4.729], [6.588, 2.338, 1.986], [9.12, 8.067, 0.254], [5.704, 5.069, 2.05], [8.397, 2.278, 6.142], [7.882, 6.46, 1.937], [8.382, 8.864, 5.35], [2.99, 5.976, 1.96], [4.804, 3.091, 6.072], [9.925, 8.515, 8.154], [4.187, 5.846, 7.471], [6.442, 9.597, 2.876], [6.118, 6.37, 4.182], [2.135, 4.634, 6.525], [4.692, 3.327, 0.502], [5.724, 10.234, 0.555], [8.391, 0.342, 0.74], [2.85, 9.424, 1.258], [8.307, 5.594, 5.795], [7.452, 9.337, 8.372]], "Si": [[1.83, 0.355, 0.794], [1.676, 5.246, 1.34], [5.447, 3.447, 1.886]], "Ta": [[9.163, 9.952, 9.438], [4.387, 6.393, 3.272], [6.505, 2.32, 6.85], [4.643, 9.339, 1.93], [7.906, 5.717, 3.999], [2.297, 6.612, 6.38], [10.119, 6.999, 9.205], [4.336, 1.884, 4.421]]}}, "structure_relaxed_by_dft": {"cubic_cell_side_angstrom": 10.268, "positions_angstrom": {"Al": [[1.281, 2.62, 3.115], [7.082, 0.684, 1.817], [3.195, 3.102, 9.987], [1.76, 0.783, 5.511], [5.271, 6.928, 8.369], [10.075, 0.337, 3.26], [7.305, 8.54, 6.789], [5.853, 9.912, 9.04], [10.016, 8.304, 4.595], [6.412, 6.289, 0.984], [1.532, 4.38, 8.234], [3.811, 4.22, 6.989], [7.117, 9.938, 4.479], [8.496, 2.372, 4.35], [7.641, 5.518, 7.45], [4.285, 9.037, 5.412], [9.413, 7.385, 1.931], [9.875, 2.232, 7.367]], "O": [[6.803, 3.968, 7.621], [1.999, 4.46, 10.196], [1.093, 1.034, 2.148], [8.262, 0.775, 3.524], [7.925, 3.878, 3.721], [2.393, 2.179, 4.414], [4.322, 0.68, 2.965], [1.196, 4.123, 2.365], [10.251, 3.729, 8.07], [10.155, 2.141, 3.976], [6.136, 6.083, 9.61], [8.828, 5.896, 8.675], [6.236, 1.391, 4.985], [0.983, 1.403, 6.841], [9.534, 6.695, 3.696], [9.028, 1.243, 8.519], [9.782, 8.903, 2.811], [6.685, 6.982, 7.223], [0.793, 7.336, 5.66], [4.149, 8.339, 3.713], [5.868, 1.19, 8.099], [1.438, 6.269, 8.275], [0.719, 10.043, 10.101], [2.632, 1.575, 0.167], [4.429, 3.346, 3.193], [3.092, 3.345, 8.296], [5.194, 7.489, 1.615], [4.859, 8.566, 8.749], [0.726, 9.909, 4.656], [3.318, 8.144, 6.483], [3.536, 0.363, 5.523], [0.511, 6.374, 0.966], [5.998, 9.218, 5.735], [3.337, 6.057, 4.734], [6.562, 2.335, 1.984], [9.132, 8.066, 0.268], [5.712, 5.043, 2.053], [8.375, 2.247, 6.147], [7.864, 6.468, 1.955], [8.394, 8.872, 5.363], [2.987, 5.969, 1.984], [4.807, 3.099, 6.048], [9.92, 8.491, 8.162], [4.17, 5.85, 7.482], [6.441, 9.605, 2.872], [6.104, 6.35, 4.206], [2.156, 4.634, 6.46], [4.683, 3.332, 0.464], [5.722, 10.235, 0.555], [8.379, 0.345, 0.741], [2.889, 9.469, 1.241], [8.298, 5.561, 5.811], [7.458, 9.36, 8.397]], "Si": [[1.834, 0.387, 0.802], [1.678, 5.247, 1.334], [5.414, 3.442, 1.853]], "Ta": [[9.168, 9.952, 9.461], [4.394, 6.391, 3.271], [6.492, 2.343, 6.83], [4.66, 9.31, 1.907], [7.905, 5.698, 4.013], [2.29, 6.611, 6.398], [10.117, 7.008, 9.223], [4.33, 1.868, 4.376]]}}, "run_times": ["a learned potential's quench at 7 K/ps in LAMMPS, 4 melts to a run, 4 runs (397 to 402 atoms): 2,903 to 4,161 s each on 4 vCPUs (AMD EPYC).", "a learned potential's quench of 6 small cells in LAMMPS (82 atoms): 172 s on 4 vCPUs (Intel Xeon).", "r²SCAN relaxation, 6 runs (77 to 82 atoms): 26 to 54 s each on 16 vCPUs (AMD EPYC).", "r²SCAN single point, 6 runs (77 to 82 atoms): 6 to 12 s each on 16 vCPUs (AMD EPYC, Intel Xeon).", "HSE06 single point, 6 runs (77 to 82 atoms): 14 to 49 s each on 16 vCPUs (AMD EPYC, Intel Xeon)."]}